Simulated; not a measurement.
{"reaction": "WOF4 + SiH2Cl2 → W(SiH2ClO)ClF4", "what": "Addition in the gas: the Si–Cl bond of SiH2Cl2 adds across W=O, with Cl going to W.", "about": "One reaction of two uncharged molecules in the gas. The first is a precursor for atomic layer or chemical vapour deposition, a fragment of one or the product of its earlier exchanges, and the other a co-reactant, etchant, by-product or radical that it may meet. Such reactions run where doses overlap, and are only analogues of those on a surface. The reaction was listed by rule, so the same pair may react faster in another way, and its molecules may never have been made. Each is taken as a monomer, though some, such as BH3 and many of Al's, dimerise. Formulas show which atoms are joined, and no multiple bonds.", "method": {"program": "PySCF 2.15.1, in Gaussian basis sets with density fitting. Elements beyond Kr have scalar-relativistic core potentials, and lighter ones no relativity.", "search": "The learned potential OrbMol-v2 searched each molecule's shapes, conformers and spins. It sought the path from random guesses with the bonds half made, and by drawing the free molecules together, and followed each saddle down on both sides. Isomers of one complex are taken to interconvert freely.", "structures": "The lowest few forms of each molecule and the lowest path's saddles were relaxed in ωB97X-D3(BJ), in def2-TZVP with def2-SVP on C and H. So were that path's intermediates, and the reactants' complex and the deepest one where the potential binds them by over 34 kJ/mol, in one whole spin. That functional also gave the harmonic vibrations (by finite differences), the dipoles, the Mayer bond orders and the Hirshfeld charges, whose free atoms are spherical, spin-restricted Hartree–Fock ones.", "energies": "Single points on those structures in def2-TZVPD, with no counterpoise correction. ωB97M-V is the main method, and each molecule has the spin that is lowest in it. Open shells are unrestricted, and so is a singlet saddle, pair's complex or molecule with a partly filled d shell, where ωB97X-D3(BJ) finds that lower. Those states were tested for stability only in that functional, from which the others start. The d⁰ molecules of Cr, Ru and Os were tested too, unless a doubt says otherwise, but are taken as open shells only where all four functionals prefer that by 8 kJ/mol or more, since exact exchange favours it. Other singlet molecules are restricted and untested. r²SCAN has no exact exchange, and usually puts barriers too low. Spin–orbit coupling is left out, but for the levels of free O, OH and halogen atoms, which are from separate first-order PBE0 runs in our DFT code.", "CCSD(T)": "On restricted Hartree–Fock orbitals with a frozen core, in def2-TZVPP, plus MP2's change on going to def2-QZVPP. It isn't extrapolated to a complete basis. Transition metals' outer s and p shells, and the d shells of Ga to Br and In to I, are correlated in these valence bases with no counterpoise correction, which overbinds their saddles and complexes (by up to 26 kJ/mol, or 39%, in a few tests in MP2).", "thermal_terms": "Ideal gases at 1 bar, of rigid rotors with unscaled harmonic vibrations, each in one conformer. The entropy of modes under about 100 cm⁻¹ is damped by Grimme's formula. All the methods share these terms.", "rates": "Transition-state theory from the free reactants over each saddle, with Eckart's tunnelling. That is in series with their meeting, as hard spheres 5 Å across, and with the products' parting, by detailed balance with such a meeting (or for a single product, with its falling apart at kT/h). They're forward rates, in the limit of high pressure, with any complex in a steady state. An error of 10 kJ/mol changes one eightfold at 300 °C. The shared entropies' error can be tenfold too, and isn't in the spread."}, "known_errors": ["Against measurements on small molecules, ωB97M-V missed three of our five marks. Its reaction enthalpies are off by 7 kJ/mol on average (8%) in 27 cases with no transition metal, which passed, and by 20 (24%) in 14 with one, which missed. Its 16 rates of abstraction are off threefold on average, which passed. Its 12 other rates are off twentyfold, and their changes between like cases by 106%, which missed. The worst are its only two of transition metals: Ti(NMe2)4 with NH3 is ten million times too slow, for no known reason, and Fe(CO)4 with H2, which changes spin, 20,000 times too fast. Its 20 activation energies are off by 7 kJ/mol (42%), which missed. In that order CCSD(T), which lacks that Ti case, is off by 6%, 16%, elevenfold, eightfold and 21%. Four more cases have no calculated rate. Nearly all the rates are of silanes and germanes, and none is of Mo, W, Ru, Rh or Ir, nor of an exchange between centres, a silylation, an addition to an oxo or a transfer of O.", "In 47 random cases with a rate, most of them small, a separate search from other random starts gave one over ten times higher in 1 (2%), by 300,000 times, and over ten times lower in 2.", "DFT refines only the potential's lowest saddle for a stage, unless that fails. "], "molecules": {"WOF4": {"spin": "singlet", "charges_e": ["W +1.01"], "dipole_D": 0.39, "symmetry_number": 4}, "SiH2Cl2": {"spin": "singlet", "reacting_bonds": ["Si–Cl 2.04 Å, order 1.18"], "charges_e": ["Si +0.35"], "dipole_D": 1.23, "symmetry_number": 2}, "W(SiH2ClO)ClF4": {"spin": "singlet", "reacting_bonds": ["W–Cl 2.29 Å, order 1.13", "Si–O 1.66 Å, order 0.97"], "charges_e": ["W +0.90", "Si +0.43"], "dipole_D": 3.24, "symmetry_number": 1}}, "the_parted_bond_in_the_product": "Si–Cl 3.56 Å, order 0.00", "reaction_enthalpy_at_298_K_kJ_mol": {"ωB97M-V": -28.8, "PW6B95-D3(BJ)": -35.6, "PBE0-D3(BJ)": -32.3, "r²SCAN-D4": -44.5, "CCSD(T)": -14.9, "range": "29.6 kJ/mol, 95% of their mean size", "signs": "agree"}, "of_which_zero_point_kJ_mol": 4.2, "reaction_entropy_at_298_K_J_mol_K": -154.2, "ωB97M-V_reaction_free_energy_at_1_bar_kJ_mol": {"100 °C": 29.7, "200 °C": 46.4, "300 °C": 63.0, "400 °C": 79.6}, "paths": [{"whole_spin": "singlet", "tries": 192, "path": "The lowest found. A lower one may exist.", "stages": [{"saddle_between": "the reactants' complex and the product, by descents in DFT", "imaginary_mode_cm-1": "178i", "enthalpy_over_the_free_reactants_at_298_K_kJ_mol": {"ωB97M-V": 76.3, "PW6B95-D3(BJ)": 68.4, "PBE0-D3(BJ)": 71.0, "r²SCAN-D4": 64.3, "CCSD(T)": 88.4, "range": "24.1 kJ/mol, 33% of their mean size", "signs": "agree"}, "of_which_zero_point_kJ_mol": 4.1, "entropy_at_298_K_J_mol_K": -173.6, "parting": ["Si–Cl 2.40 Å, order 0.58"], "forming": ["W–Cl 2.45 Å, order 0.66", "Si–O 1.85 Å, order 0.64"], "charge_on_the_first_reactants_atoms_e": -0.04, "structure_Å": "W 0.00 0.00 0.00; F 1.57 0.69 0.64; F -0.75 1.45 -0.88; F 0.87 -0.37 -1.58; F -0.83 0.65 1.52; O 0.02 -1.67 0.57; Cl -2.70 -4.02 -0.74; Si -1.29 -2.95 0.36; H -0.21 -3.95 0.27; H -1.92 -2.70 1.67; Cl -2.08 -1.01 -0.81"}], "lowest_complexes_found": [{"what": "the reactants' complex", "enthalpy_over_the_free_reactants_at_298_K_kJ_mol": {"ωB97M-V": -29.1, "PW6B95-D3(BJ)": -28.8, "PBE0-D3(BJ)": -24.5, "r²SCAN-D4": -27.0, "range": "4.6 kJ/mol, 17% of their mean size", "signs": "agree"}, "entropy_at_298_K_J_mol_K": -147.1, "parting": ["Si–Cl 2.08 Å, order 1.00"], "forming": ["W–Cl 2.89 Å, order 0.22", "Si–O 5.32 Å, order 0.00"], "charge_on_the_first_reactants_atoms_e": -0.12}]}], "rates": {"°C": [100, 200, 300, 400], "log10_rate_constant_cm3_per_molecule_and_s": {"ωB97M-V": [-26.2, -23.8, -22.2, -21.1], "PW6B95-D3(BJ)": [-25.1, -22.9, -21.5, -20.4], "PBE0-D3(BJ)": [-25.5, -23.2, -21.7, -20.6], "r²SCAN-D4": [-24.5, -22.5, -21.1, -20.1], "CCSD(T)": [-27.9, -25.1, -23.3, -22.0], "range": [3.4, 2.6, 2.2, 1.9]}, "ωB97M-V_log10_chance_per_collision": [-16.6, -14.3, -12.7, -11.6], "ωB97M-V_limited_at_300_°C_by": "a saddle", "ωB97M-V_tunnelling_factor_at_the_highest_saddle": [1.0, 1.0, 1.0, 1.0]}, "doubts": ["A single product has to lose its energy in collisions, so at a reactor's low pressure the rate can be far lower, or the product may fall apart in another way."], "run_times": ["search over shapes, conformers and spins, with the learned potential OrbMol-v2, 3 runs (5 to 11 atoms): 13 to 61 s each on 4 vCPUs (AMD EPYC, Intel Xeon).", "ωB97X-D3(BJ) relaxations and vibrations, and single points in four functionals, in PySCF (6 atoms): 185 s on 8 vCPUs (AMD EPYC).", "ωB97X-D3(BJ) relaxations and vibrations, and single points in four functionals, in PySCF (5 atoms): 66 s on 4 vCPUs (AMD EPYC).", "ωB97X-D3(BJ) relaxations and vibrations, and single points in four functionals, in PySCF (11 atoms): 2,820 s on 16 vCPUs (Intel Xeon).", "search for a reaction's path, with the learned potential OrbMol-v2, 2 runs (11 atoms): 232 to 484 s each on 16 vCPUs (AMD EPYC).", "ωB97X-D3(BJ) saddle search and vibrations, and single points in four functionals, in PySCF (11 atoms): 2,585 s on 16 vCPUs (AMD EPYC).", "ωB97X-D3(BJ) relaxation of a complex, its vibrations, and single points in four functionals, in PySCF (11 atoms): 961 s on 16 vCPUs (AMD EPYC).", "CCSD(T) in a triple-zeta basis, and MP2 in that and a quadruple-zeta one, in PySCF, 2 runs (11 atoms): 2,330 to 2,626 s each on 32 vCPUs (AMD EPYC, Intel Xeon).", "CCSD(T) in a triple-zeta basis, and MP2 in that and a quadruple-zeta one, in PySCF (6 atoms): 486 s on 8 vCPUs (AMD EPYC).", "CCSD(T) in a triple-zeta basis, and MP2 in that and a quadruple-zeta one, in PySCF (5 atoms): 63 s on 4 vCPUs (AMD EPYC)."]}